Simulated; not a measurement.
{"series": "Pairs of As on a site of N with a defect on a site of N in wurtzite GaN, at the charge +2", "what_changes": "the partner", "about": "These values are gathered from the members' own records, and the series may have further members that aren't given here. A pair of members is compared in the methods that have both. The methods disagree on it if two put it in opposite orders, each by more than any stated margin, and it's otherwise too close to tell if one is within that margin. Signs are counted likewise. A percentage is null where the mean size is within the margin. Agreement between methods doesn't show that they're right.", "quantities": [{"quantity": "the relaxation volume with the Fermi level tied to the conduction band's edge, in Å³", "methods_and_checks": ["Plane-wave PAW DFT, from supercells' stresses, with each method on its own lattice. Against measurements, and as a share of their mean size, HSE06 missed the volumes of 12 dopants in Si, Ge, GaAs and diamond by 20% on average, the pressure shifts of 16 levels in Si, Ge, GaAs and InP by 19%, and the traceless dipoles of 6 defects in Si and diamond by 26%, with every clear sign right. Most of those levels' shifts are largely the band's own. No other host was checked, and so no oxide or nitride."], "members": [{"member": "As on a site of N", "HSE06": 44.7, "DD-r²SCAN": 43.9, "r²SCAN": 44.3}, {"member": "F on a site of N", "HSE06": 35.8, "DD-r²SCAN": 34.9, "r²SCAN": 35.2}, {"member": "P on a site of N", "HSE06": 42.0, "DD-r²SCAN": 41.3, "r²SCAN": 41.5}], "agreement": {"margin": 0.7, "all methods": {"on_each_member's_sign": {"agree": 3, "disagree": 0}, "on_each_pair's_order": {"agree": 3, "disagree": 0}}, "DD-r²SCAN against HSE06": {"on_each_member's_sign": {"agree": 3, "disagree": 0}, "on_each_pair's_order": {"agree": 3, "disagree": 0}, "mean_difference": -0.8, "mean_absolute_difference_as_percent_of_the_mean_size": 2.0, "mean_absolute_difference_in_changes_between_members_as_percent_of_their_mean_size": 2.2}, "r²SCAN against HSE06": {"on_each_member's_sign": {"agree": 3, "disagree": 0}, "on_each_pair's_order": {"agree": 3, "disagree": 0}, "mean_difference": -0.5, "mean_absolute_difference_as_percent_of_the_mean_size": 1.2, "mean_absolute_difference_in_changes_between_members_as_percent_of_their_mean_size": 2.2}}}]}